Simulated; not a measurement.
{"series": "Single impacts of Ar at 50 eV on Si₀.₅Ge₀.₅(100), along the normal, aimed at point 2 of an evenly scattered sequence", "what_changes": "the surface's ending or coverage, and with it the atoms at the aim", "about": "These values are gathered from the members' own records, and the series may have further members that aren't given here. A pair of members is compared in the methods that have both. The methods disagree on it if two put it in opposite orders, each by more than any stated margin, and it's otherwise too close to tell if one is within that margin. Signs are counted likewise. A percentage is null where the mean size is within the margin. Agreement between methods doesn't show that they're right.", "quantities": [{"quantity": "the share of its energy that the projectile takes away, in %", "methods_and_checks": ["Each value is from one trajectory of a neutral atom into a slab at rest, by Born–Oppenheimer dynamics in VASP in the functional that is named. It hasn't been checked against measurements. The periodic cells are small, which can change what leaves and the damage. Such cells were tested against much larger ones with Ar, on a learned potential. Where either cell lost an atom off its top, both lost as many in about 70%. The counts of broken bonds differed by 28% of their mean. Bonds are judged by distance."], "members": [{"member": "Si₀.₅Ge₀.₅(100)-(2×1), with one Cl on each dimer atom", "note": "In r²SCAN: The Ar hasn't left by the end, when it's 4.7 Å beneath the host's top, with 0.1 eV of kinetic energy. Nothing leaves within 574 fs. The impact reaches the slab's back, so the slab wasn't relaxed. Its own record lists a doubt.", "r²SCAN": 0.0}, {"member": "bare Si₀.₅Ge₀.₅(100), with buckled dimers (p(2×2))", "note": "In r²SCAN: The Ar hasn't left by the end, when it's 4.0 Å beneath the host's top, with 0.3 eV of kinetic energy. Knocked out through the back: Ge. The impact reaches the slab's back, so the slab wasn't relaxed. Its own record lists a doubt.", "r²SCAN": 0.0}]}, {"quantity": "the projectile's greatest depth beneath the top layer of Si and Ge atoms, in Å", "methods_and_checks": ["Each value is from one trajectory of a neutral atom into a slab at rest, by Born–Oppenheimer dynamics in VASP in the functional that is named. It hasn't been checked against measurements. That layer's height is the one above which the slab at rest has about one such atom per 30 Å²."], "members": [{"member": "Si₀.₅Ge₀.₅(100)-(2×1), with one Cl on each dimer atom", "note": "Its highest Si, which is bonded to 3 Ge and 1 Cl, lies 0.0 Å above that layer, and its highest atom of any kind 2.1 Å. Its own record lists a doubt.", "r²SCAN": 5.51}, {"member": "bare Si₀.₅Ge₀.₅(100), with buckled dimers (p(2×2))", "note": "Its highest Ge, which is bonded to 2 Ge and 1 Si, lies 0.9 Å above that layer, and its highest atom of any kind 0.9 Å. Its own record lists a doubt."}]}, {"quantity": "the greatest kinetic energy of any of the slab's atoms, in eV", "methods_and_checks": ["Each value is from one trajectory of a neutral atom into a slab at rest, by Born–Oppenheimer dynamics in VASP in the functional that is named. It hasn't been checked against measurements."], "members": [{"member": "Si₀.₅Ge₀.₅(100)-(2×1), with one Cl on each dimer atom", "note": "Its own record lists a doubt.", "r²SCAN": 15.08}, {"member": "bare Si₀.₅Ge₀.₅(100), with buckled dimers (p(2×2))", "note": "Its own record lists a doubt.", "r²SCAN": 30.04}]}, {"quantity": "the potential energy at the step with the greatest force on the projectile, in eV", "methods_and_checks": ["Single points in VASP on structures from one r²SCAN trajectory for each member, counted from the slab at rest and the projectile far away. All the methods share those structures, and what an impact leaves is partly chance, so their agreement doesn't make a jump between members a trend. No such energy has been checked against a measurement."], "members": [{"member": "Si₀.₅Ge₀.₅(100)-(2×1), with one Cl on each dimer atom", "note": "Its own record lists a doubt.", "r²SCAN": 28.07, "r²SCAN+rVV10": 27.78, "PBEsol": 26.11, "RPBE": 28.53}, {"member": "bare Si₀.₅Ge₀.₅(100), with buckled dimers (p(2×2))", "note": "Its own record lists a doubt.", "r²SCAN": 32.65, "r²SCAN+rVV10": 32.42, "PBEsol": 31.08, "RPBE": 33.09}], "agreement": {"margin": 0.2, "all methods": {"on_each_member's_sign": {"agree": 2, "disagree": 0}, "on_each_pair's_order": {"agree": 1, "disagree": 0}}, "r²SCAN+rVV10 against r²SCAN": {"on_each_member's_sign": {"agree": 2, "disagree": 0}, "on_each_pair's_order": {"agree": 1, "disagree": 0}, "mean_difference": -0.26, "mean_absolute_difference_as_percent_of_the_mean_size": 0.9, "mean_absolute_difference_in_changes_between_members_as_percent_of_their_mean_size": 1.3}, "PBEsol against r²SCAN": {"on_each_member's_sign": {"agree": 2, "disagree": 0}, "on_each_pair's_order": {"agree": 1, "disagree": 0}, "mean_difference": -1.77, "mean_absolute_difference_as_percent_of_the_mean_size": 5.8, "mean_absolute_difference_in_changes_between_members_as_percent_of_their_mean_size": 8.5}, "RPBE against r²SCAN": {"on_each_member's_sign": {"agree": 2, "disagree": 0}, "on_each_pair's_order": {"agree": 1, "disagree": 0}, "mean_difference": 0.45, "mean_absolute_difference_as_percent_of_the_mean_size": 1.5, "mean_absolute_difference_in_changes_between_members_as_percent_of_their_mean_size": 0.4}}}]}